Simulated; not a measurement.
{"formula": "LaVSn", "space_group": "P4/nmm", "property": "plasma frequency and Fermi velocity", "method": {"name": "r²SCAN", "program": "The DFT code and BoltzTraP2 26.3.1", "known_error": "In our tests on 28 metals, its plasma frequencies missed the measured ones by 13% in the median and were mostly too high, most of all in the magnets Fe and FeSn, at 1.7 and 2.6 times the measured."}, "notes": ["BoltzTraP2 interpolated the bands from 424 irreducible k-points. The sums over the Fermi surface are at 300 K, without spin–orbit coupling. The plasma frequency is Drude's, unscreened. All electrons are taken to have one mean free path λ, which isn't calculated. Correlations that make electrons heavier are left out.", "These are the figures of the magnetic order that is given, and can change much with that order.", "The remaining notes are on the crystal's structure and ground state.", "r²SCAN can give a metal moments that are too large, or that the real one lacks, and can choose the wrong order.", "r²SCAN's large moments on V made several metals' volumes over 5% too large in our tests."], "caution": "Some of these results are doubtful; see the notes after them.", "values": {"plasma_frequency_eV": 1.37, "rms_fermi_velocity_1e5_m_per_s": 2.71, "resistivity_times_mean_free_path_1e-16_ohm_m2": 80.4, "lowest_plasma_frequency_eV": 0.99, "highest_plasma_frequency_eV": 1.52, "resistivity_times_mean_free_path_along_best_axis_1e-16_ohm_m2": 70.8, "resistivity_times_mean_free_path_along_worst_axis_1e-16_ohm_m2": 110}, "structure": {"origin_choice": 2, "cell": {"a": 4.729, "c": 7.343}, "sites": [["La", "2c", 0.25, 0.25, 0.3049], ["V", "2a", 0.75, 0.25, 0], ["Sn", "2c", 0.25, 0.25, 0.7793]], "relaxed_in": "r²SCAN", "starting_structure": "a guess, made by putting other elements into a known structure and scaling its cell"}, "ground_state": {"method": "r²SCAN", "program": "dft", "energy_above_hull_meV_per_atom": 121, "magnetic_order": "antiferromagnetic"}, "notes_on_the_results": {"notes": ["The plasma frequency is 1.52 eV in the ab plane and 0.99 along c, with a root mean square of 1.37. On their own k-mesh, these sums have 0.27 states per eV and atom at the Fermi level.", "The resistivity times λ is 70.8 × 10⁻¹⁶ Ω m² in the ab plane and 110 along c, with a harmonic mean of 80.4.", "In this method it has few carriers, whose number rests on a slight overlap of the bands, so these figures are only rough.", "The remaining notes are on the crystal's structure and ground state.", "The crystal's relaxation moved far from the starting structure."]}, "run_times": {"this_property": ["r²SCAN single point with band energies, 7 runs (12 atoms, 288 k-points, spin-polarised): from 18 s (bands at 40 k-points) to 94 s (bands at 320 k-points) on 16 vCPUs (AMD EPYC), summing to 6.8 min.", "BoltzTraP2, band interpolation and Boltzmann transport, 4 runs (12 atoms, 14 bands): from 3 s (72 irreducible k-points) to 6 s (424 irreducible k-points) on 4 vCPUs (Intel Xeon), summing to 17 s.", "Together these used 1.8 vCPU-hours."]}}